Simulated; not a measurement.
{"material": "I-4 ZnIn₂Te₄(100) on Pnnm FeAs₂(101)", "family": "junctions of semiconductors and insulators", "design": {"substrate": "FeAs2", "film": "ZnIn2Te4", "fit": 1}, "method": "One abrupt interface between two stoichiometric slabs in vacuum, at 0 K, with the film strained to the substrate. Indices are on the axes of each space group's standard setting. Each crystal was relaxed beforehand in r²SCAN+rVV10 in VASP. The learned potential PET-MAD ranked its faces and endings, and with D3 chose the arrangement, and but for magnetic metals and some other magnets set the film's thinning and inner displacements and each slab's far face, which DFT holds as they are. r²SCAN+rVV10 in our DFT code (PAW, 480 eV, dipole correction) relaxed up to 6 Å on each side of the interface, and the same atoms of each slab alone, for up to three pairs of endings. The values are those of the pair with the highest work of separation less the cost of its two cuts, which is the potential's less what the bare slabs gain in DFT. Band edges are those of the unstrained bulk crystals in HSE06, plus any spin–orbit shift from r²SCAN in VASP, lined up by the atoms' potentials in each slab's middle, and followed to the interface along any field there.", "check_against_measurements": {"summary": "The valence offsets were compared with published measurements on 103 pairs, whatever face was measured, and the conduction offsets on 40, many of them derived from measured gaps. They were 0.91 and 0.93 eV off (root mean square). Half of the valence offsets were within 0.38 eV, but 19 missed by over 1 eV, and the worst by 3.9 eV. Sorted afterwards, those with a face that is said to be made neutral by a partly filled plane, or with a warning of a field, did no better than predicting no change, and those with a gap of over 6 eV were about 1.2 eV off. The work and the dipole are unchecked. About a fifth of the library was added after this comparison: most of its magnets, ordered alloys and semimetals, every crystal of over 24 atoms, and those with Pr, Nd or a noble gas.", "properties": {"valence offset": {"bar": "missed, with a mean error in a change of 0.92 eV, against a bar of 0.35 and 1.76 for predicting no change", "least_change_taken_as_resolved": "0.95 eV"}, "conduction offset": {"bar": "missed, with a mean error in a change of 0.70 eV, against a bar of 0.35 and 1.42 for predicting no change", "least_change_taken_as_resolved": "0.95 eV"}}}, "known_limit": "Our DFT code often warns that a k-mesh, which is shifted off Γ, lacks the crystal's symmetry. For 107 bulk crystals with that warning, the HSE06 gaps were within 0.1 eV of VASP's. Its effect on the slabs is untested.", "warnings": ["FeAs₂ is taken to have no magnetic order, and so has no spin here, whether or not r²SCAN would give it a moment.", "Nothing tests how far the two crystals would react in time, or whether this interface could be grown. Other faces, endings or oxygen contents can give very different values."], "caution": "Some of these results are doubtful; see the notes after them.", "substrate": {"formula": "FeAs2", "space_group": "Pnnm", "lattice_lengths_A": [5.241, 5.952, 2.864], "face": "(101)", "cells_in_the_ending": 1, "outer_planes_before_relaxing": "As₂, Fe₂ at 0.4 Å, As₂ at 0.9 Å, As₂ at 2.5 Å", "on_the_relaxed_bare_face": "each element's outermost atom lies at a depth of 0.0 Å for As and 0.5 Å for Fe", "hse06_gap_eV": 1.32, "r2scan_rvv10_gap_without_spin_orbit_coupling_eV": 0.52, "spin_orbit_coupling_included": true, "bare_ionisation_energy_eV": 5.38, "bare_electron_affinity_eV": 4.05}, "film": {"formula": "ZnIn2Te4", "space_group": "I-4", "lattice_lengths_A": [6.153, 6.153, 12.383], "face": "(100)", "cells_in_the_ending": 1, "outer_planes_before_relaxing": "Te₂, ZnIn₂ at 1.8 Å (the cut goes through a plane of Te₃, and leaves it partly filled, with Te₂)", "on_the_relaxed_bare_face": "each element's outermost atom lies at a depth of 0.0 Å for Te, 1.5 Å for In and 2.2 Å for Zn", "note": "The lattice lengths are the unstrained crystal's, and the bare levels the strained film's.", "hse06_gap_eV": 1.45, "r2scan_rvv10_gap_without_spin_orbit_coupling_eV": 1.36, "spin_orbit_coupling_included": true, "bare_ionisation_energy_eV": 5.73, "bare_electron_affinity_eV": 4.29}, "fit": "1 cell of ZnIn₂Te₄(100) on 2 of FeAs₂(101), with [010] along [010], in 71.1 Å² and 164 atoms; the film is strained by −3.3% and −3.5% in the plane and +3.5% along its normal", "values": {"valence_offset_eV": -0.1, "conduction_offset_eV": 0.02, "work_of_separation_J_per_m2": 0.77, "shortest_distance_across_A": 2.44, "interface_dipole_eV": 0.26, "alignment": "between types I and II, as the two conduction edges are nearly level"}, "standard_errors": {}, "definitions": {"valence_offset_eV": "The film's valence edge less the substrate's.", "conduction_offset_eV": "The film's conduction edge less the substrate's.", "work_of_separation_J_per_m2": "The energy to part the interface into two relaxed slabs, with the film still strained.", "shortest_distance_across_A": "The shortest distance between an atom of the substrate and one of the film.", "interface_dipole_eV": "How far joining raises the film's levels against the substrate's, from where a common vacuum level puts them."}, "search": ["the learned potential PET-MAD, with D3's dispersion, relaxed 32 placings, and has a work of separation of 0.69 J/m² for this one", "FeAs₂ ends, before relaxing and in one cell of its face, in As₂, Fe₂ at 0.4 Å, As₂ at 0.9 Å, As₂ at 2.5 Å", "ZnIn₂Te₄ ends, before relaxing and in one cell of its face, in Te₂, ZnIn₂ at 1.8 Å (the cut goes through a plane of Te₃, and leaves it partly filled, with Te₂)"], "other_endings": [], "bonding": "shortest distance across 2.44 Å (Te–Fe, the film's atom first); contacts within 1.17 times their covalent radii and 0.7 Å of both atoms' shortest: Te–Fe 2.8 per nm² at 2.44–2.47 Å, In–Fe 1.4 per nm² at 2.71 Å", "structure": {"cell_A": [[5.952, 0.0, 0.0], [0.0, 11.945, 0.0], [0.0, 0.0, 61.44]], "symbols": "As As Fe Fe As As As As Fe Fe As As As As Fe Fe As As As As Fe Fe As As As As Fe Fe As As As As Fe Fe As As As As Fe Fe As As As As Fe Fe As As As As Fe Fe As As As As Fe Fe As As As As Fe Fe As As As As Fe Fe As As As As Fe Fe As As As As Fe Fe As As As As Fe Fe As As As As Fe Fe As As As As Fe Fe As As As As Fe Fe As As Te Te Zn In In Te Te Te Te Zn In In Te Te Te Te Zn In In Te Te Te Te Zn In In Te Te Te Te Zn In In Te Te Te Te Zn In In Te Te Te Te Zn In In Te Te Te Te Zn In In Te Te", "substrate_atoms": 108, "positions_from_the_learned_potential_A": [[2.11, 4.21, 6.66], [0.87, 1.22, 6.66], [0.06, 5.09, 7.08], [2.92, 2.1, 7.09], [3.81, 5.94, 7.23], [5.12, 2.96, 7.23], [2.16, 2.83, 9.1], [0.82, 5.81, 9.1], [5.94, 3.64, 9.53], [2.99, 0.65, 9.53], [3.81, 4.5, 9.94], [5.12, 1.51, 9.94], [2.16, 1.44, 11.57], [0.82, 4.43, 11.57], [0.0, 2.27, 12.02], [2.98, 5.25, 12.02], [3.79, 3.09, 12.47], [5.13, 0.1, 12.47], [2.16, 0.07, 14.09], [0.82, 3.06, 14.09], [0.0, 0.89, 14.54], [2.98, 3.88, 14.54], [3.79, 1.71, 14.98], [5.13, 4.7, 14.98], [2.16, 4.67, 16.6], [0.82, 1.68, 16.6], [0.0, 5.49, 17.05], [2.98, 2.51, 17.05], [3.79, 0.34, 17.5], [5.13, 3.33, 17.5], [2.16, 3.3, 19.11], [0.82, 0.31, 19.11], [0.0, 4.12, 19.56], [2.98, 1.13, 19.56], [3.79, 4.94, 20.01], [5.13, 1.95, 20.01], [2.16, 1.92, 21.63], [0.82, 4.91, 21.63], [0.0, 2.75, 22.07], [2.98, 5.73, 22.07], [3.79, 3.57, 22.52], [5.13, 0.58, 22.52], [2.15, 0.52, 24.16], [0.83, 3.51, 24.12], [0.01, 1.39, 24.57], [2.98, 4.35, 24.55], [3.78, 2.18, 24.99], [5.16, 5.17, 24.95], [2.17, 5.16, 26.59], [0.85, 2.06, 26.78], [5.88, 11.92, 27.02], [3.03, 3.01, 27.07], [3.84, 0.83, 27.44], [5.16, 3.79, 27.27], [2.11, 10.18, 6.66], [0.87, 7.19, 6.66], [0.06, 11.06, 7.08], [2.92, 8.07, 7.09], [3.81, 11.92, 7.23], [5.12, 8.93, 7.23], [2.16, 8.8, 9.1], [0.82, 11.78, 9.1], [5.94, 9.61, 9.53], [2.99, 6.62, 9.53], [3.81, 10.47, 9.94], [5.12, 7.48, 9.94], [2.16, 7.42, 11.57], [0.82, 10.4, 11.57], [0.0, 8.24, 12.02], [2.98, 11.22, 12.02], [3.79, 9.06, 12.47], [5.13, 6.07, 12.47], [2.16, 6.04, 14.09], [0.82, 9.03, 14.09], [0.0, 6.86, 14.54], [2.98, 9.85, 14.54], [3.79, 7.69, 14.98], [5.13, 10.67, 14.98], [2.16, 10.64, 16.6], [0.82, 7.66, 16.6], [0.0, 11.46, 17.05], [2.98, 8.48, 17.05], [3.79, 6.31, 17.5], [5.13, 9.3, 17.5], [2.16, 9.27, 19.11], [0.82, 6.28, 19.11], [0.0, 10.09, 19.56], [2.98, 7.11, 19.56], [3.79, 10.91, 20.01], [5.13, 7.93, 20.01], [2.16, 7.9, 21.63], [0.82, 10.88, 21.63], [0.0, 8.72, 22.07], [2.98, 11.7, 22.07], [3.79, 9.54, 22.52], [5.13, 6.55, 22.52], [2.16, 6.53, 24.14], [0.83, 9.5, 24.16], [0.01, 7.36, 24.6], [2.97, 10.33, 24.6], [3.78, 8.18, 25.07], [5.13, 11.15, 25.01], [2.12, 11.08, 26.89], [0.8, 8.14, 26.76], [5.93, 5.95, 27.04], [3.01, 8.94, 27.2], [3.82, 6.8, 27.4], [5.09, 9.83, 27.51], [0.35, 0.7, 54.78], [3.33, 9.24, 54.74], [4.35, 8.41, 52.6], [5.12, 1.57, 52.54], [1.78, 10.87, 53.21], [3.12, 6.39, 51.52], [0.52, 3.68, 51.39], [0.1, 9.71, 51.19], [3.19, 0.31, 51.08], [1.75, 2.04, 49.7], [1.73, 8.02, 49.7], [4.72, 5.03, 49.67], [0.15, 0.44, 48.33], [3.49, 9.59, 48.19], [2.98, 3.62, 48.02], [0.38, 6.41, 47.87], [4.73, 7.99, 46.51], [4.72, 2.05, 46.51], [1.75, 10.99, 46.51], [3.13, 6.41, 45.14], [0.51, 3.62, 45.0], [0.01, 9.6, 44.83], [3.36, 0.44, 44.68], [1.75, 2.02, 43.33], [1.75, 8.02, 43.32], [4.73, 5.02, 43.32], [0.15, 0.44, 41.95], [3.49, 9.59, 41.82], [2.98, 3.62, 41.64], [0.38, 6.41, 41.5], [4.73, 7.99, 40.14], [4.72, 2.05, 40.14], [1.75, 10.99, 40.14], [3.13, 6.41, 38.77], [0.51, 3.62, 38.63], [0.01, 9.6, 38.46], [3.36, 0.44, 38.31], [1.75, 2.02, 36.96], [1.75, 8.02, 36.95], [4.73, 5.02, 36.95], [0.15, 0.44, 35.58], [3.49, 9.59, 35.45], [2.98, 3.62, 35.27], [0.38, 6.41, 35.13], [4.82, 8.07, 33.68], [4.56, 1.87, 33.85], [1.67, 10.86, 33.75], [3.0, 6.91, 32.21], [0.29, 3.74, 32.71], [0.13, 9.58, 31.85], [3.34, 0.31, 31.88], [1.73, 2.18, 31.36], [2.37, 8.61, 29.78], [4.54, 5.06, 30.91], [2.56, 3.65, 29.43], [0.7, 6.08, 29.39]], "relaxed_positions_A": [[2.11, 4.21, 6.66], [0.87, 1.22, 6.66], [0.06, 5.09, 7.08], [2.92, 2.1, 7.09], [3.81, 5.94, 7.23], [5.12, 2.96, 7.23], [2.16, 2.83, 9.1], [0.82, 5.81, 9.1], [5.94, 3.64, 9.53], [2.99, 0.65, 9.53], [3.81, 4.5, 9.94], [5.12, 1.51, 9.94], [2.16, 1.44, 11.57], [0.82, 4.43, 11.57], [0.0, 2.27, 12.02], [2.98, 5.25, 12.02], [3.79, 3.09, 12.47], [5.13, 0.1, 12.47], [2.16, 0.07, 14.09], [0.82, 3.06, 14.09], [0.0, 0.89, 14.54], [2.98, 3.88, 14.54], [3.79, 1.71, 14.98], [5.13, 4.7, 14.98], [2.16, 4.67, 16.6], [0.82, 1.68, 16.6], [0.0, 5.49, 17.05], [2.98, 2.51, 17.05], [3.79, 0.34, 17.5], [5.13, 3.33, 17.5], [2.16, 3.3, 19.11], [0.82, 0.31, 19.11], [0.0, 4.12, 19.56], [2.98, 1.13, 19.56], [3.79, 4.94, 20.01], [5.13, 1.95, 20.01], [2.16, 1.92, 21.63], [0.82, 4.91, 21.63], [0.0, 2.75, 22.07], [2.98, 5.73, 22.07], [3.79, 3.57, 22.52], [5.13, 0.58, 22.52], [2.15, 0.51, 24.16], [0.84, 3.51, 24.12], [0.02, 1.38, 24.6], [2.98, 4.34, 24.56], [3.8, 2.17, 24.99], [5.14, 5.17, 24.94], [2.21, 5.17, 26.59], [0.87, 2.03, 26.79], [5.87, 11.9, 27.0], [3.05, 3.0, 27.07], [3.86, 0.82, 27.42], [5.16, 3.82, 27.22], [2.11, 10.18, 6.66], [0.87, 7.19, 6.66], [0.06, 11.06, 7.08], [2.92, 8.07, 7.09], [3.81, 11.92, 7.23], [5.12, 8.93, 7.23], [2.16, 8.8, 9.1], [0.82, 11.78, 9.1], [5.94, 9.61, 9.53], [2.99, 6.62, 9.53], [3.81, 10.47, 9.94], [5.12, 7.48, 9.94], [2.16, 7.42, 11.57], [0.82, 10.4, 11.57], [0.0, 8.24, 12.02], [2.98, 11.22, 12.02], [3.79, 9.06, 12.47], [5.13, 6.07, 12.47], [2.16, 6.04, 14.09], [0.82, 9.03, 14.09], [0.0, 6.86, 14.54], [2.98, 9.85, 14.54], [3.79, 7.69, 14.98], [5.13, 10.67, 14.98], [2.16, 10.64, 16.6], [0.82, 7.66, 16.6], [0.0, 11.46, 17.05], [2.98, 8.48, 17.05], [3.79, 6.31, 17.5], [5.13, 9.3, 17.5], [2.16, 9.27, 19.11], [0.82, 6.28, 19.11], [0.0, 10.09, 19.56], [2.98, 7.11, 19.56], [3.79, 10.91, 20.01], [5.13, 7.93, 20.01], [2.16, 7.9, 21.63], [0.82, 10.88, 21.63], [0.0, 8.72, 22.07], [2.98, 11.7, 22.07], [3.79, 9.54, 22.52], [5.13, 6.55, 22.52], [2.16, 6.53, 24.14], [0.83, 9.5, 24.15], [0.01, 7.35, 24.61], [2.97, 10.33, 24.61], [3.8, 8.15, 25.1], [5.12, 11.13, 25.0], [2.12, 11.04, 26.84], [0.83, 8.12, 26.75], [5.98, 5.93, 27.0], [3.02, 8.95, 27.12], [3.81, 6.76, 27.63], [5.12, 9.82, 27.55], [0.19, 0.67, 54.8], [3.18, 9.21, 54.75], [4.19, 8.39, 52.61], [4.97, 1.54, 52.55], [1.63, 10.84, 53.22], [2.97, 6.36, 51.53], [0.37, 3.65, 51.41], [-0.05, 9.68, 51.21], [3.04, 0.28, 51.09], [1.6, 2.01, 49.72], [1.58, 7.99, 49.71], [4.57, 5.0, 49.69], [-0.0, 0.41, 48.34], [3.34, 9.57, 48.2], [2.83, 3.59, 48.03], [0.23, 6.38, 47.88], [4.57, 7.96, 46.53], [4.57, 2.02, 46.52], [1.6, 10.96, 46.52], [2.97, 6.38, 45.15], [0.36, 3.59, 45.02], [-0.15, 9.57, 44.84], [3.2, 0.41, 44.7], [1.6, 1.99, 43.34], [1.59, 7.99, 43.34], [4.58, 4.99, 43.33], [-0.0, 0.41, 41.97], [3.34, 9.57, 41.83], [2.83, 3.59, 41.66], [0.23, 6.38, 41.51], [4.57, 7.96, 40.15], [4.57, 2.02, 40.15], [1.6, 10.96, 40.15], [2.97, 6.38, 38.78], [0.36, 3.59, 38.65], [-0.15, 9.57, 38.47], [3.2, 0.41, 38.33], [1.6, 1.99, 36.97], [1.59, 7.99, 36.97], [4.58, 4.99, 36.96], [-0.0, 0.41, 35.6], [3.34, 9.57, 35.46], [2.83, 3.59, 35.29], [0.23, 6.38, 35.14], [4.66, 8.04, 33.71], [4.44, 1.88, 33.84], [1.51, 10.83, 33.76], [2.84, 6.92, 32.18], [0.12, 3.73, 32.61], [-0.02, 9.5, 31.91], [3.21, 0.27, 31.89], [1.57, 2.12, 31.34], [2.43, 8.71, 29.75], [4.44, 5.19, 30.79], [2.51, 3.59, 29.41], [0.73, 6.05, 29.33]], "largest_force_eV_per_A": 0.031}, "notes_on_the_results": {"warnings": ["The slab of FeAs₂ carries a field, by which its levels are put 0.12 eV lower at the interface than in its middle. The values are less sure for that.", "Alone, the slab of FeAs₂ has states deep in its gap, as a face that isn't fully reconstructed does. Its bare levels, the dipole and the work may therefore be far from a real surface's, and so may the line-up where the crystals hardly bond.", "ZnIn₂Te₄'s bare levels, and so the dipole, are those of its partly filled plane, and may be far from a real surface's. So may the line-up, where the crystals hardly bond.", "The joined cell has next to no gap in r²SCAN, so the offsets depend on how the states there are filled.", "The joined cell has rearranged, moving an atom of In in ZnIn₂Te₄ by 1.4 Å, and another search could end elsewhere."]}, "run_times": ["structure search with the learned potential PET-MAD and D3 (164 atoms): 448 s on 16 vCPUs (AMD EPYC).", "r²SCAN+rVV10 potentials and edges of a bulk crystal in our DFT code, 2 runs (6 to 7 atoms): 10 to 11 s each on 16 vCPUs (AMD EPYC).", "HSE06 band edges of a bulk crystal in our DFT code, 2 runs (6 to 7 atoms): 8 to 14 s each on 16 vCPUs (AMD EPYC).", "r²SCAN+rVV10 relaxation of a slab in our DFT code, 3 runs (56 to 164 atoms): 117 to 2,609 s each on 16 vCPUs (Intel Xeon).", "r²SCAN+rVV10 single point of a slab in our DFT code, 3 runs (56 to 164 atoms): 65 to 705 s each on 16 vCPUs (Intel Xeon)."]}